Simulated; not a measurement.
{"subject": "Segregation of O to the Σ5 (210)[001] symmetric tilt boundary of Cu (fcc)", "series": ["Guests at the Σ5 (210)[001] symmetric tilt boundary of Cu (fcc), in which the guest changes", "O at the grain boundaries of Cu (fcc), in which the boundary changes", "O at the Σ5 (210)[001] symmetric tilt boundary of fcc metals, in which the host changes"], "method": "Plane-wave PAW r²SCAN, at a cutoff of 540 eV, with no spin–orbit coupling, zero-point energy or entropy. The periodic cell has 180 sites and one guest for every 0.86 nm² of the boundary, 8.8 Å from its images. Its size is fixed, and its second boundary, whose atoms are held, is 12.3 Å away. The learned potential PET-MAD proposed forms at the boundary from 47 starts. r²SCAN relaxed 6 of those forms, mostly the likeliest to be lowest. The perfect crystal, in a cell of 108 sites, was searched likewise. The starts had the guest both on sites and in holes, and an atom that it replaces goes to the perfect crystal. A guest beside a vacancy wasn't tried, and a large one may lie lower there. Relaxations ran to 0.015 eV/Å, looser than the program's default, on 4 k-points with a Gaussian smearing of 0.25 eV. Each energy is a single point on 27 k-points, at a smearing of 0.15 eV, with a search for lower electronic states, extrapolated to no smearing. In those the program solves a few k-points and interpolates to the rest, which isn't its default, and the search's trials take a coarser mesh. The other cells' meshes are about as dense. The other methods are such single points on r²SCAN's lowest structures, scaled to their own volume of Cu: PBEsol (510 eV, lengths × 0.9964) and RPBE (510 eV, lengths × 1.0269). Neighbours are an element's atoms up to 1.25 times as far as its nearest. A segregation energy is a form's energy less that of the guest's lowest form in the perfect crystal, so a negative one means that the boundary binds it. Whether the guest would dissolve or precipitate isn't tested.", "known_errors": "In our tests on 14 cases in metals, twice the area moved the lowest segregation energy by 0.04 eV on average (6% of the mean size, and at most 0.20 eV), and the change in the work of separation by 0.05 eV on average (5% of the mean size, and at most 0.39 eV). Harder searches on other potentials found a form over 0.05 eV lower, in the bulk or at the boundary, in none of 40 random cases, and on the faces in 1 of 40.", "lab_check": "This sort missed its lab check, of segregation energies in metals. Differences between guests' enthalpies in one metal were off by 0.43 eV, or 139% of their measured size. The median of three of our higher-energy boundaries stood for a polycrystal. Ours is the lowest site's energy at 0 K, while a measurement is made hot, and averages over many sites.", "clean_boundary": {"method": "r²SCAN", "crystal": "fcc", "sigma": 5, "disorientation_deg": 36.87, "energy_J_m2": 0.999, "excess_volume_A": 0.35, "work_of_separation_J_m2": 2.86, "roomiest_hole_radius_A": 2.02, "roomiest_hole_radius_in_the_bulk_A": 1.79, "repeat_in_coincidence_cells": 1, "found_by": "A search of 1,082 trials on interatomic potentials, ranked by the learned PET-MAD, varied the grains' slide, the boundary's number of atoms and its repeat, at the crystal's composition. r²SCAN relaxed the lowest candidates, and this is the lowest of those that ended soundly, or the simplest that ties with it."}, "in_the_perfect_crystal": [{"form": "interstitial", "r²SCAN": {"nearest_site_of_the_clean_cell_A": 1.79, "guest_to_neighbours_A": {"Cu": [1.96, 1.96, 1.96, 1.96, 1.97, 1.97]}, "guest_Voronoi_volume_A3": 7.6, "largest_move_of_the_host_A": 0.18, "guest_Bader_charge_e": -1.17}}, {"form": "in place of Cu", "r²SCAN": {"site_without_the_guest": {"neighbours": "12 Cu at a mean 2.53 Å", "Voronoi_volume_A3": 11.4}, "guest_off_that_site_A": 0.98, "guest_to_neighbours_A": {"Cu": [2.0, 2.0, 2.0, 2.01]}, "guest_Voronoi_volume_A3": 10.8, "largest_move_of_the_host_A": 0.07, "guest_Bader_charge_e": -1.06, "above_the_lowest_eV": 0.28}}], "at_the_boundary": [{"form": "interstitial, on the plane", "such_places_per_nm2": 13.99, "r²SCAN": {"nearest_site_of_the_clean_cell_A": 1.62, "guest_to_neighbours_A": {"Cu": [1.94, 1.98, 1.98, 2.01, 2.01]}, "guest_Voronoi_volume_A3": 9.6, "largest_move_of_the_host_A": 0.32, "guest_Bader_charge_e": -1.11, "segregation_energy_eV": -1.14}}, {"form": "interstitial, on the plane", "such_places_per_nm2": 7.0, "r²SCAN": {"nearest_site_of_the_clean_cell_A": 1.78, "guest_to_neighbours_A": {"Cu": [2.01, 2.01, 2.02, 2.02, 2.03, 2.04]}, "guest_Voronoi_volume_A3": 8.8, "largest_move_of_the_host_A": 0.28, "guest_Bader_charge_e": -1.16, "segregation_energy_eV": -0.99}}, {"form": "in place of Cu, 1.0 Å from the plane", "such_places_per_nm2": 13.99, "r²SCAN": {"site_without_the_guest": {"neighbours": "10 Cu at a mean 2.49 Å", "Voronoi_volume_A3": 11.8}, "guest_off_that_site_A": 0.95, "guest_to_neighbours_A": {"Cu": [1.96, 2.0, 2.0, 2.0, 2.34]}, "guest_Voronoi_volume_A3": 10.5, "largest_move_of_the_host_A": 0.42, "guest_Bader_charge_e": -1.1, "segregation_energy_eV": -0.99}}, {"form": "interstitial, on the plane", "such_places_per_nm2": 7.0, "r²SCAN": {"nearest_site_of_the_clean_cell_A": 1.86, "guest_to_neighbours_A": {"Cu": [2.09, 2.14, 2.14, 2.16, 2.16, 2.19, 2.19]}, "guest_Voronoi_volume_A3": 9.1, "largest_move_of_the_host_A": 0.23, "guest_Bader_charge_e": -1.1, "segregation_energy_eV": -0.95}}, {"form": "interstitial, 1.2 Å from the plane", "such_places_per_nm2": 13.99, "r²SCAN": {"nearest_site_of_the_clean_cell_A": 1.49, "guest_to_neighbours_A": {"Cu": [1.91, 1.92, 1.99, 1.99, 2.08]}, "guest_Voronoi_volume_A3": 8.9, "largest_move_of_the_host_A": 0.43, "guest_Bader_charge_e": -1.14, "segregation_energy_eV": -0.69}}, {"form": "interstitial, 2.6 Å from the plane", "such_places_per_nm2": 13.99, "r²SCAN": {"nearest_site_of_the_clean_cell_A": 1.13, "guest_to_neighbours_A": {"Cu": [2.03, 2.03, 2.04, 2.05, 2.05]}, "guest_Voronoi_volume_A3": 9.3, "largest_move_of_the_host_A": 1.14, "guest_Bader_charge_e": -1.1, "segregation_energy_eV": -0.58}}], "lowest_form": {"segregation_energy_eV": {"r²SCAN": -1.14, "PBEsol": -1.17, "RPBE": -0.99}, "agreement": "The methods agree on the sign. In r²SCAN, PBEsol and RPBE the boundary binds the guest. They span 0.18 eV, or 15% of the largest."}, "cohesion": {"method": "The cell is parted at the weakest cut that was found for the clean boundary (others may be as weak) by 13 Å of vacuum, with a dipole correction, and relaxed. The change in the work of separation is the guest's energy on the faces less that in its lowest form at the boundary (Rice and Wang's measure), so a positive one strengthens it and a negative one embrittles it. This is ideal brittle parting, with no plasticity, and it matters only as far as the guest gathers there. r²SCAN relaxed 5 of the potential's forms on the faces.", "lab_check": "This sort passed its lab check, of the sign of a guest's effect on cohesion in metals. Most of those measurements are loose, and the size of the change is unchecked.", "with_the_guest_in_its_lowest_form_on_or_just_under_either_face": {"form": "added, 0.6 Å beyond the outermost plane of a face", "r²SCAN": {"guest_to_neighbours_A": {"Cu": [1.89, 1.89, 1.92, 2.27]}, "largest_move_of_the_host_A": 0.12, "guest_Bader_charge_e": -1.07, "change_in_work_function_eV": 0.24, "segregation_energy_eV": -2.12}, "change_in_work_of_separation_eV_per_guest": {"r²SCAN": -0.98, "PBEsol": -1.07, "RPBE": -0.98}, "at_this_coverage": {"r²SCAN": {"J_m2": -0.18, "percent_of_the_clean_work": -6.4}}, "agreement": "The methods agree on the sign. In r²SCAN, PBEsol and RPBE it lowers the work of separation of the boundary. They span 0.09 eV, or 8% of the largest."}, "with_the_guest_left_where_that_cut_finds_it": {"form": "added, 0.6 Å beyond the outermost plane of a face", "r²SCAN": {"guest_to_neighbours_A": {"Cu": [1.89, 1.9, 1.92, 2.28]}, "largest_move_of_the_host_A": 0.11, "guest_Bader_charge_e": -1.07, "change_in_work_function_eV": 0.22, "segregation_energy_eV": -2.09}, "change_in_work_of_separation_eV_per_guest": {"r²SCAN": -0.95, "PBEsol": -1.04, "RPBE": -0.96}, "at_this_coverage": {"r²SCAN": {"J_m2": -0.18, "percent_of_the_clean_work": -6.2}}, "agreement": "The methods agree on the sign. In r²SCAN, PBEsol and RPBE it lowers the work of this parting, which isn't the easiest. They span 0.09 eV, or 9% of the largest."}}, "structure": {"about": "The lowest form at the boundary, relaxed in r²SCAN, in Å, from the guest outwards. The boundary is normal to z.", "cell": [[10.727, 0.0, 0.0], [3.576, 7.995, 0.0], [0.0, 0.0, 24.686]], "atoms": "O 0.00 0.00 0.00; Cu -1.07 1.62 0.00; Cu -0.98 -1.26 -1.17; Cu -0.98 -1.26 1.17; Cu 0.90 0.44 1.75; Cu 0.90 0.44 -1.75; Cu 0.92 -2.84 0.00; Cu 2.72 1.31 0.00; Cu 2.68 -1.18 1.14; Cu 2.68 -1.18 -1.14; Cu 0.89 2.87 1.15; Cu 0.89 2.87 -1.15; Cu -2.74 0.44 -1.73; Cu -2.74 0.44 1.73; Cu 0.86 -2.01 -2.59; Cu 0.87 -2.01 2.59; Cu -0.95 2.02 2.58; Cu -0.95 2.02 -2.59; Cu -0.94 -0.37 -3.42; Cu -0.94 -0.37 3.42; Cu -2.72 -2.77 0.00; Cu -0.90 -3.60 -1.72; Cu -0.90 -3.60 1.72; Cu -2.79 2.87 1.15; Cu -2.80 2.88 -1.15; Cu 2.66 1.98 2.57; Cu 2.66 1.98 -2.58; Cu -2.73 -2.04 -2.58; Cu -2.73 -2.03 2.58; Cu 2.65 -0.38 3.42; Cu 2.65 -0.38 -3.42; Cu 0.86 1.20 4.16; Cu 0.86 1.20 -4.16; Cu -4.49 1.25 0.00; Cu 2.63 -3.55 1.73; Cu 2.63 -3.55 -1.74; Cu -4.49 -1.18 -1.14; Cu -4.49 -1.18 1.14; Cu 4.45 0.41 1.69; Cu 4.45 0.41 -1.70; Cu 0.86 3.61 -3.43; Cu 0.86 3.61 3.43; Cu -0.93 -2.79 4.17; Cu -0.93 -2.79 -4.17; Cu -2.72 1.21 4.18; Cu -2.72 1.21 -4.18; Cu 0.85 -1.19 -4.98; Cu 0.86 -1.19 4.99; Cu 4.46 2.82 1.14; Cu 4.47 2.81 -1.14; Cu 4.45 -2.02 2.58; Cu 4.45 -2.02 -2.58; Cu -4.51 -0.38 -3.42; Cu -4.51 -0.38 3.42; Cu 2.65 -2.79 4.19; Cu 2.65 -2.79 -4.19; Cu -2.73 3.62 -3.43; Cu -2.73 3.63 3.43; Cu -0.93 2.80 4.99; Cu -0.93 2.80 -4.99; Cu -2.72 -1.20 -4.99; Cu -2.72 -1.19 4.99; Cu -0.93 0.41 5.80; Cu -0.93 0.41 -5.80; Cu -4.52 -3.59 -1.67; Cu -4.52 -3.59 1.66; Cu 4.44 1.20 4.18; Cu 4.44 1.20 -4.18; Cu 2.65 2.80 4.98; Cu 2.65 2.80 -4.98; Cu 2.65 0.41 5.80; Cu 2.65 0.41 -5.80; Cu 4.43 3.62 3.43; Cu 4.43 3.62 -3.43; Cu -4.51 -2.80 4.17; Cu -4.50 -2.80 -4.17; Cu 4.43 -1.20 4.99; Cu 4.44 -1.20 -4.99; Cu 0.86 -3.58 5.80; Cu -6.32 -2.70 0.00; Cu 0.86 -3.58 -5.80; Cu 0.86 2.01 6.57; Cu 0.86 2.01 -6.57; Cu -0.93 -1.99 6.57; Cu -0.93 -1.99 -6.57; Cu 6.21 1.99 2.60; Cu 6.21 1.99 -2.60; Cu -2.71 -3.59 5.79; Cu -2.71 -3.59 -5.79; Cu -4.50 0.41 5.80; Cu -4.50 0.41 -5.80; Cu 2.65 -1.99 6.58; Cu 2.65 -1.99 -6.58; Cu -2.72 2.01 6.58; Cu -2.72 2.01 -6.58; Cu 0.86 -0.38 -7.38; Cu 0.86 -0.38 7.38; Cu -2.71 -0.38 7.38; Cu -2.71 -0.38 -7.39; Cu 4.43 2.01 6.57; Cu 4.43 2.01 -6.58; Cu -4.50 -1.99 -6.57; Cu -4.50 -1.99 6.57; Cu -0.92 3.62 7.39; Cu -0.92 3.62 -7.39; Cu -0.93 1.22 8.19; Cu -0.93 1.22 -8.19; Cu 6.22 2.81 5.00; Cu 6.22 2.81 -5.00; Cu 4.44 -0.38 7.38; Cu 4.44 -0.38 -7.38; Cu 2.65 3.62 7.38; Cu 2.65 3.62 -7.39; Cu 0.86 -2.78 8.19; Cu 2.65 1.22 -8.19; Cu 2.65 1.22 8.19; Cu 0.86 -2.78 -8.20; Cu -2.72 -2.78 8.19; Cu -2.72 -2.78 -8.19; Cu -0.93 -1.20 8.94; Cu -0.93 -1.20 -8.94; Cu -6.29 -3.59 -5.80; Cu -6.29 -3.58 5.80; Cu 2.65 -1.20 8.94; Cu 2.65 -1.20 -8.95; Cu 0.86 2.80 8.94; Cu 0.86 2.80 -8.94; Cu -4.50 1.22 8.20; Cu -4.50 1.22 -8.20; Cu -2.71 2.80 8.94; Cu -2.71 2.80 -8.94; Cu 0.86 0.44 -9.78; Cu 0.86 0.44 9.79; Cu -4.50 -1.20 -8.94; Cu -4.50 -1.20 8.94; Cu -2.71 0.44 9.78; Cu -2.71 0.44 -9.79; Cu 6.22 3.62 7.39; Cu 6.22 3.62 -7.39; Cu 4.44 2.80 8.94; Cu 4.44 2.80 -8.95; Cu -0.93 -3.55 9.79; Cu -0.93 -3.55 -9.79; Cu -6.29 -2.78 8.20; Cu -6.29 -2.78 -8.20; Cu 2.65 -3.55 9.79; Cu 2.65 -3.55 -9.79; Cu 4.44 0.44 9.78; Cu 4.44 0.44 -9.79; Cu 0.86 -1.99 10.67; Cu 0.86 -1.99 -10.67; Cu -0.93 2.01 10.67; Cu -0.93 2.01 -10.67; Cu 2.65 2.01 10.67; Cu 2.65 2.01 -10.67; Cu -2.71 -1.99 10.67; Cu -2.71 -1.99 -10.67; Cu -0.93 -0.40 11.21; Cu -0.93 -0.40 -11.21; Cu -4.50 -3.55 9.79; Cu -4.50 -3.55 -9.79; Cu 2.65 -0.40 11.21; Cu 2.65 -0.40 -11.21; Cu 4.44 -1.99 10.67; Cu 4.44 -1.99 -10.67; Cu 0.86 3.60 11.21; Cu 0.86 3.60 -11.21; Cu -2.71 3.60 11.21; Cu -2.71 3.60 -11.21; Cu -4.50 -0.40 11.21; Cu -4.50 -0.40 -11.21; Cu 0.86 1.14 12.34; Cu 6.23 2.01 10.67; Cu 6.23 2.01 -10.67; Cu 4.44 3.60 11.21; Cu 4.44 3.60 -11.21; Cu -2.71 1.14 12.34; Cu -0.93 -2.85 12.34; Cu 2.65 -2.85 12.34; Cu 4.44 1.14 12.34; Cu -4.50 -2.85 12.34"}, "run_times": ["relaxations with the learned potential PET-MAD, which propose the guest's sites, 3 runs (108 to 180 atoms): 90 to 325 s each on 16 vCPUs (AMD EPYC, Intel Xeon).", "r²SCAN relaxation, 4 runs (108 to 109 atoms): 102 to 119 s each on 8 vCPUs (AMD EPYC).", "r²SCAN single point, with a search for lower electronic states, in the DFT code, 8 runs (108 to 181 atoms): 39 to 103 s each on one H200.", "PBEsol stresses of the perfect crystal, for its lattice, in the DFT code (1 atoms): 4 s on 16 vCPUs (AMD EPYC).", "PBEsol single point, with a search for lower electronic states, in the DFT code, 4 runs (108 to 181 atoms): 24 to 37 s each on one H200.", "RPBE stresses of the perfect crystal, for its lattice, in the DFT code (1 atoms): 5 s on 16 vCPUs (AMD EPYC).", "RPBE single point, with a search for lower electronic states, in the DFT code, 3 runs (108 to 180 atoms): 30 to 38 s each on one H200.", "r²SCAN relaxation, 10 runs (180 to 181 atoms): 146 to 407 s each on 16 vCPUs (AMD EPYC).", "r²SCAN relaxation, 6 runs (180 to 181 atoms): 14 to 22 s each on one H200.", "r²SCAN single point, with a search for lower electronic states, in the DFT code, 3 runs (180 to 181 atoms): 73 to 90 s each on one H100.", "RPBE single point, with a search for lower electronic states, in the DFT code (181 atoms): 36 s on one H100.", "r²SCAN single point, with a search for lower electronic states, in the DFT code, 2 runs (181 atoms): 783 to 807 s each on 32 vCPUs (AMD EPYC).", "PBEsol single point, with a search for lower electronic states, in the DFT code, 3 runs (180 to 181 atoms): 448 to 475 s each on 32 vCPUs (AMD EPYC).", "RPBE single point, with a search for lower electronic states, in the DFT code, 3 runs (180 to 181 atoms): 474 to 633 s each on 32 vCPUs (AMD EPYC)."]}